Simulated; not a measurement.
{"property": "segregation of a dopant, solute or vacancy to a planar fault", "host": "SiC", "host_structure": "zinc-blende", "fault": "extrinsic stacking fault on (1 1 1)", "guest": "O on a site of Si, neutral", "series": ["Guests on sites of Si at the extrinsic stacking fault on (1 1 1) in zinc-blende SiC"], "definition": "A segregation energy is that of the cell with the guest at a site, less that with it at the reference, 11.6 Å from the fault's middle. A negative one means that the fault binds the guest. The record is for this charge alone, which needn't be the stable one.", "method": "r²SCAN, with plane waves and PAW, in a fixed periodic cell of 240 sites, in which the faults lie 25 Å apart and the guest 10.7 Å from its images. The learned potential PET-MAD, which knows no charge, relaxed 24 starts, with the guest or its neighbours pushed off each site. r²SCAN relaxed every atom, from each ideal site and from a form off it, and from six pushes of the guest or a neighbour, shaken and without symmetry. The plane waves faded out smoothly about a cutoff of 540 eV, with Gaussian smearing of 0.01 eV, and energies are taken to zero width. The k-mesh was 2×2×1, shifted off Γ. The DFT code's search for lower electronic states ran on each final structure, and included magnetic ones. HSE06 and PBEsol repeated the main sites as single points on r²SCAN's structures, at 510 and 510 eV. The structures were scaled by 1.000 for PBEsol, which brings the pure host to that functional's own volume. There is no spin–orbit coupling, and no vibration or temperature. Neighbours are listed out to 2.30 Å, or to 1.22 times the nearest one's distance if that is more.", "known_errors": "No segregation energy has been checked against a measurement. Wider or longer cells moved ten guests' energies by 0.003 eV (3%) on average, and at most by 0.019. A search with about three times the starts, and harder shakes, changed one of 32 cases drawn at random by over 0.01 eV: an interstitial H, by 0.08. None of those guests had a lone pair.", "doubts": ["Some of these results are doubtful; see the notes after them."], "segregation_energy_on_the_site_nearest_the_fault's_middle_eV": {"r2SCAN": 0.032, "HSE06": 0.031, "PBEsol": 0.027}, "agreement": "The methods agree on the sign. They span 0.005, or 17% of their mean size.", "lowest_site_near_the_fault": {"height_ang": -3.47, "segregation_energy_eV": {"r2SCAN": 0.003, "HSE06": 0.001, "PBEsol": 0.009}}, "sites": [{"height_ang": -0.95, "segregation_energy_eV": {"r2SCAN": 0.032, "HSE06": 0.031, "PBEsol": 0.027}, "r2SCAN": {"without_the_guest": {"stacking": "cubic", "neighbours_ang": "4 C at 1.885", "bader_charge_e": 2.9}, "neighbours_ang": "2 C at 1.550", "move_off_the_site_ang": 0.45, "bader_charge_e": -0.85, "moment_muB": 0.0, "gap_on_a_mesh_that_misses_the_band_edges_eV": 1.63}}, {"height_ang": 1.57, "segregation_energy_eV": {"r2SCAN": 0.018, "HSE06": 0.015, "PBEsol": 0.027}, "r2SCAN": {"without_the_guest": {"stacking": "hexagonal", "neighbours_ang": "3 C at 1.888, 1 C at 1.893", "bader_charge_e": 2.88}, "neighbours_ang": "1 C at 1.548, 1 C at 1.558", "move_off_the_site_ang": 0.46, "bader_charge_e": -0.85, "moment_muB": 0.0, "gap_on_a_mesh_that_misses_the_band_edges_eV": 1.7}}, {"height_ang": -3.47, "segregation_energy_eV": {"r2SCAN": 0.003, "HSE06": 0.001, "PBEsol": 0.009}, "r2SCAN": {"without_the_guest": {"stacking": "hexagonal", "neighbours_ang": "3 C at 1.888, 1 C at 1.893", "bader_charge_e": 2.88}, "neighbours_ang": "1 C at 1.548, 1 C at 1.557", "move_off_the_site_ang": 0.46, "bader_charge_e": -0.85, "moment_muB": 0.0, "gap_on_a_mesh_that_misses_the_band_edges_eV": 1.68}}, {"height_ang": 4.09, "segregation_energy_eV": {"r2SCAN": 0.014}, "r2SCAN": {"without_the_guest": {"stacking": "cubic", "neighbours_ang": "4 C at 1.885", "bader_charge_e": 2.9}, "neighbours_ang": "2 C at 1.550", "move_off_the_site_ang": 0.45, "bader_charge_e": -0.85, "moment_muB": 0.0, "gap_on_a_mesh_that_misses_the_band_edges_eV": 1.64}}, {"height_ang": -11.01, "segregation_energy_eV": {"r2SCAN": 0.0}, "r2SCAN": {"without_the_guest": {"stacking": "cubic", "neighbours_ang": "4 C at 1.886", "bader_charge_e": 2.89}, "neighbours_ang": "2 C at 1.551", "move_off_the_site_ang": 0.47, "bader_charge_e": -0.85, "moment_muB": 0.0, "gap_on_a_mesh_that_misses_the_band_edges_eV": 1.66}}, {"height_ang": 11.64, "role": "the reference", "stands_at_eV": 0.0, "r2SCAN": {"without_the_guest": {"stacking": "cubic", "neighbours_ang": "4 C at 1.886", "bader_charge_e": 2.89}, "neighbours_ang": "2 C at 1.551", "move_off_the_site_ang": 0.47, "bader_charge_e": -0.85, "moment_muB": -0.0, "gap_on_a_mesh_that_misses_the_band_edges_eV": 1.66}}], "change_in_the_fault's_energy_for_each_percent_of_those_sites_mJ_per_m2": {"about": "It's an estimate for dilute guests spread at random, with no segregation. One part sums the energies on the 4 atomic planes of Si nearest the fault, and is uncertain by about 0.4, from the reference alone. The other is from the fault's own stress, as each per cent changes the lattice by +0.018%, taken as alike along all axes.", "r2SCAN": 1.5, "its_parts": {"from_the_sites": 1.3, "from_the_lattice": 0.2}}, "relaxation_volume_at_the_reference_from_the_cell's_pressure_r2SCAN_ang3": 1.1, "clean_fault_r2SCAN": {"energy_mJ_per_m2": -1.5, "expansion_along_the_normal_ang": 0.015, "volume_for_each_site_ang3": 10.34}, "perfect_crystal_r2SCAN": {"space_group": "F-43m (216)", "unstrained_cell_to_which_the_indices_refer": {"a_ang": 4.356, "b_ang": 4.356, "c_ang": 4.356, "alpha": 90.0, "beta": 90.0, "gamma": 90.0}, "bulk_modulus_at_fixed_shape_and_sites_GPa": 227, "unstrained_gap_eV": 1.72}, "structures_r2SCAN": {"about": "The atoms are those nearest the guest, in Å from it, with z along the fault's normal.", "cell_ang": [[9.241, -5.336, 0.0], [0.0, 10.671, 0.0], [0.0, 0.0, 25.167]], "at_a_height_of_-0.95_ang": ["O 0.000 0.000 0.000", "C -0.177 0.102 1.535", "C 1.189 -0.687 -0.720", "C -2.080 -0.831 -0.986", "C -0.320 2.216 -0.986", "Si 2.782 0.204 -0.233", "Si 1.214 -2.511 -0.233", "Si 1.286 1.068 2.248", "Si -0.282 -1.647 2.248", "Si -1.799 1.039 2.158", "Si 1.160 -0.670 -2.707", "Si 1.237 2.869 -0.268", "Si -1.866 -2.505 -0.268", "C 2.814 0.177 1.639", "C 1.253 -2.526 1.639", "C -0.349 0.202 -3.389", "Si -3.421 0.192 -0.280", "Si -1.877 2.866 -0.280", "Si -1.895 -0.706 -2.806", "Si -0.336 1.994 -2.806"], "at_the_reference": ["O 0.000 0.000 0.000", "C -0.186 -0.107 1.535", "C 1.186 0.685 -0.731", "C -0.340 -2.214 -0.997", "C -2.088 0.813 -0.997", "Si 2.772 -0.208 -0.238", "Si 1.206 2.506 -0.238", "Si 1.275 -1.074 2.239", "Si -0.293 1.642 2.239", "Si -1.810 -1.045 2.147", "Si 1.139 0.658 -2.712", "Si 1.217 -2.871 -0.277", "Si -1.878 2.490 -0.277", "C 2.802 -0.184 1.635", "C 1.242 2.519 1.635", "Si -1.889 -2.875 -0.287", "Si -3.435 -0.198 -0.287", "Si -0.355 -1.991 -2.814", "Si -1.902 0.689 -2.814"]}, "notes_on_the_results": {"doubts": ["Though O has no moment, these aren't closed shells, as two carbon atoms beside it carry opposite moments of about 0.5 μB."]}, "run_times": ["r²SCAN relaxation of the perfect crystal, in the DFT code (2 atoms): 8 s on 8 vCPUs (AMD EPYC).", "r²SCAN relaxation of a fault, with single points of it and of the perfect crystal, in the DFT code (20 atoms): 52 s on 16 vCPUs (Intel Xeon 6975P-C).", "a search of a guest's sites and forms on the learned potential PET-MAD (240 atoms): 128 s on 16 vCPUs (Intel Xeon).", "r²SCAN runs of the wide cell without a guest, in the DFT code, 2 runs (240 atoms): 27 to 117 s each on 16 vCPUs (AMD EPYC 9755).", "r²SCAN relaxation and single point of a guest at one site, in the DFT code, 48 runs (240 atoms): 625 to 2,889 s each on 16 vCPUs (AMD EPYC, AMD EPYC 9R45, Intel Xeon).", "HSE06 single points on r²SCAN's structures, in the DFT code (240 atoms): 59 s on one H100.", "PBEsol search for the perfect crystal's volume, in the DFT code (2 atoms): 3 s on 8 vCPUs (AMD EPYC).", "PBEsol single points on r²SCAN's structures, in the DFT code, 4 runs (240 atoms): 208 to 251 s each on 16 vCPUs (Intel Xeon, Intel Xeon 6975P-C)."]}